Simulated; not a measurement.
{"subject": "Segregation of Ge to the Σ3 (112)[1-10] symmetric tilt boundary of Cu (fcc)", "series": ["Guests at the Σ3 (112)[1-10] symmetric tilt boundary of Cu (fcc), in which the guest changes", "Ge at the grain boundaries of Cu (fcc), in which the boundary changes", "Ge at the Σ3 (112)[1-10] symmetric tilt boundary of fcc metals, in which the host changes"], "method": "Plane-wave PAW r²SCAN, at a cutoff of 450 eV, with no spin–orbit coupling, zero-point energy or entropy. The periodic cell has 232 sites and one guest for every 0.63 nm² of the boundary, 8.0 Å from its images. Its size is fixed, and its second boundary, whose atoms are held, is 21.3 Å away. The learned potential PET-MAD proposed forms at the boundary from 25 starts. r²SCAN relaxed 6 of those forms, mostly the likeliest to be lowest. The perfect crystal, in a cell of 108 sites, was searched likewise. The starts had the guest both on sites and in holes, and an atom that it replaces goes to the perfect crystal. A guest beside a vacancy wasn't tried, and a large one may lie lower there. Relaxations ran to 0.015 eV/Å, looser than the program's default, on 6 k-points with a Gaussian smearing of 0.25 eV. Each energy is a single point on 21 k-points, at a smearing of 0.15 eV, with a search for lower electronic states, extrapolated to no smearing. In those the program solves a few k-points and interpolates to the rest, which isn't its default, and the search's trials take a coarser mesh. The other cells' meshes are about as dense. The other methods are such single points on r²SCAN's lowest structures, scaled to their own volume of Cu: PBEsol (360 eV, lengths × 0.9964) and RPBE (360 eV, lengths × 1.0269). Neighbours are an element's atoms up to 1.25 times as far as its nearest. A segregation energy is a form's energy less that of the guest's lowest form in the perfect crystal, so a negative one means that the boundary binds it. Whether the guest would dissolve or precipitate isn't tested.", "known_errors": "In our tests on 14 cases in metals, twice the area moved the lowest segregation energy by 0.04 eV on average (6% of the mean size, and at most 0.20 eV), and the change in the work of separation by 0.05 eV on average (5% of the mean size, and at most 0.39 eV). Harder searches on other potentials found a form over 0.05 eV lower, in the bulk or at the boundary, in none of 40 random cases, and on the faces in 1 of 40.", "lab_check": "This sort missed its lab check, of segregation energies in metals. Differences between guests' enthalpies in one metal were off by 0.43 eV, or 139% of their measured size. The median of three of our higher-energy boundaries stood for a polycrystal. Ours is the lowest site's energy at 0 K, while a measurement is made hot, and averages over many sites.", "clean_boundary": {"method": "r²SCAN", "crystal": "fcc", "sigma": 3, "disorientation_deg": 60.0, "energy_J_m2": 0.657, "excess_volume_A": 0.1, "work_of_separation_J_m2": 2.94, "roomiest_hole_radius_A": 1.91, "roomiest_hole_radius_in_the_bulk_A": 1.79, "repeat_in_coincidence_cells": 1, "found_by": "A search of 1,000 trials on interatomic potentials, ranked by the learned PET-MAD, varied the grains' slide, the boundary's number of atoms and its repeat, at the crystal's composition. r²SCAN relaxed the lowest candidates, and this is the lowest of those that ended soundly, or the simplest that ties with it."}, "in_the_perfect_crystal": [{"form": "in place of Cu", "r²SCAN": {"site_without_the_guest": {"neighbours": "12 Cu at a mean 2.53 Å", "Voronoi_volume_A3": 11.4}, "guest_to_neighbours_A": {"Cu": [2.55, 2.55, 2.55, 2.55, 2.55, 2.55, 2.55, 2.55, 2.55, 2.55, 2.55, 2.55]}, "guest_Voronoi_volume_A3": 11.8, "largest_move_of_the_host_A": 0.03, "guest_Bader_charge_e": -0.03}}], "at_the_boundary": [{"form": "in place of Cu, 1.1 Å from the plane", "such_places_per_nm2": 6.39, "r²SCAN": {"site_without_the_guest": {"neighbours": "11 Cu at a mean 2.50 Å", "Voronoi_volume_A3": 11.6}, "guest_to_neighbours_A": {"Cu": [2.47, 2.47, 2.49, 2.49, 2.5, 2.52, 2.52, 2.56, 2.56, 2.59, 2.6]}, "guest_Voronoi_volume_A3": 11.9, "largest_move_of_the_host_A": 0.1, "guest_Bader_charge_e": -0.03, "segregation_energy_eV": -0.11}}, {"form": "in place of Cu, on the plane", "such_places_per_nm2": 6.39, "r²SCAN": {"site_without_the_guest": {"neighbours": "11 Cu at a mean 2.51 Å", "Voronoi_volume_A3": 11.7}, "guest_to_neighbours_A": {"Cu": [2.43, 2.46, 2.52, 2.52, 2.56, 2.56, 2.56, 2.56, 2.56, 2.56, 2.6]}, "guest_Voronoi_volume_A3": 12.1, "largest_move_of_the_host_A": 0.1, "guest_Bader_charge_e": -0.01, "segregation_energy_eV": -0.09}}, {"form": "in place of Cu, 0.9 Å from the plane", "such_places_per_nm2": 6.39, "r²SCAN": {"site_without_the_guest": {"neighbours": "12 Cu at a mean 2.58 Å", "Voronoi_volume_A3": 12.0}, "guest_to_neighbours_A": {"Cu": [2.44, 2.46, 2.47, 2.51, 2.51, 2.55, 2.55, 2.56, 2.79, 2.79, 2.83, 2.84]}, "guest_Voronoi_volume_A3": 12.4, "largest_move_of_the_host_A": 0.11, "guest_Bader_charge_e": -0.02, "segregation_energy_eV": -0.08}}, {"form": "in place of Cu, 2.5 Å from the plane", "such_places_per_nm2": 6.39, "r²SCAN": {"site_without_the_guest": {"neighbours": "11 Cu at a mean 2.51 Å", "Voronoi_volume_A3": 11.7}, "guest_to_neighbours_A": {"Cu": [2.43, 2.47, 2.49, 2.53, 2.53, 2.56, 2.56, 2.56, 2.56, 2.59, 2.6]}, "guest_Voronoi_volume_A3": 12.0, "largest_move_of_the_host_A": 0.11, "guest_Bader_charge_e": -0.02, "segregation_energy_eV": -0.07}}, {"form": "in place of Cu, 1.6 Å from the plane (the roomiest site)", "such_places_per_nm2": 6.39, "r²SCAN": {"site_without_the_guest": {"neighbours": "13 Cu at a mean 2.60 Å", "Voronoi_volume_A3": 12.1}, "guest_to_neighbours_A": {"Cu": [2.52, 2.52, 2.54, 2.54, 2.55, 2.55, 2.59, 2.59, 2.66, 2.66, 2.69, 2.94, 2.94]}, "guest_Voronoi_volume_A3": 12.5, "largest_move_of_the_host_A": 0.14, "guest_Bader_charge_e": -0.05, "segregation_energy_eV": -0.07}}, {"form": "in place of Cu, 0.9 Å from the plane (the tightest site)", "such_places_per_nm2": 6.39, "r²SCAN": {"site_without_the_guest": {"neighbours": "12 Cu at a mean 2.51 Å", "Voronoi_volume_A3": 11.0}, "guest_to_neighbours_A": {"Cu": [2.44, 2.45, 2.47, 2.47, 2.47, 2.47, 2.52, 2.52, 2.54, 2.55, 2.55, 2.98]}, "guest_Voronoi_volume_A3": 11.3, "largest_move_of_the_host_A": 0.09, "guest_Bader_charge_e": -0.04, "segregation_energy_eV": -0.04}}], "lowest_form": {"segregation_energy_eV": {"r²SCAN": -0.11, "PBEsol": -0.11, "RPBE": -0.09}, "agreement": "The methods agree on the sign. In r²SCAN, PBEsol and RPBE the boundary binds the guest. They span 0.02 eV, or 18% of the largest."}, "cohesion": {"method": "The cell is parted at the weakest cut that was found for the clean boundary (others may be as weak) by 13 Å of vacuum, with a dipole correction, and relaxed. The change in the work of separation is the guest's energy on the faces less that in its lowest form at the boundary (Rice and Wang's measure), so a positive one strengthens it and a negative one embrittles it. This is ideal brittle parting, with no plasticity, and it matters only as far as the guest gathers there. r²SCAN relaxed 3 of the potential's forms on the faces.", "lab_check": "This sort passed its lab check, of the sign of a guest's effect on cohesion in metals. Most of those measurements are loose, and the size of the change is unchecked.", "with_the_guest_in_its_lowest_form_on_or_just_under_either_face": {"form": "in place of Cu, 0.2 Å beyond the outermost plane of a face", "r²SCAN": {"site_without_the_guest": {"neighbours": "7 Cu at a mean 2.48 Å"}, "guest_to_neighbours_A": {"Cu": [2.49, 2.49, 2.51, 2.51, 2.54, 2.58, 2.58]}, "largest_move_of_the_host_A": 0.12, "guest_Bader_charge_e": -0.07, "change_in_work_function_eV": 0.09, "segregation_energy_eV": -0.91}, "change_in_work_of_separation_eV_per_guest": {"r²SCAN": -0.8, "PBEsol": -0.73, "RPBE": -0.6}, "at_this_coverage": {"r²SCAN": {"J_m2": -0.2, "percent_of_the_clean_work": -7.0}}, "agreement": "The methods agree on the sign. In r²SCAN, PBEsol and RPBE it lowers the work of separation of the boundary. They span 0.20 eV, or 25% of the largest."}, "with_the_guest_left_where_that_cut_finds_it": "the same form"}, "structure": {"about": "The lowest form at the boundary, relaxed in r²SCAN, in Å, from the guest outwards. The boundary is normal to z.", "cell": [[5.057, 6.193, 0.0], [-5.057, 6.193, 0.0], [0.0, 0.0, 42.538]], "atoms": "Ge 0.00 0.00 0.00; Cu -1.27 -0.52 2.05; Cu 1.27 -0.52 2.05; Cu -1.28 0.04 -2.14; Cu 1.28 0.04 -2.14; Cu 0.00 -2.05 -1.42; Cu -1.27 2.13 -0.46; Cu 1.28 2.13 -0.46; Cu -2.56 -0.01 0.01; Cu 2.56 -0.01 0.01; Cu 0.00 1.60 2.04; Cu 0.00 -2.40 0.99; Cu 0.00 2.10 -2.78; Cu -2.54 -2.06 -1.42; Cu 2.55 -2.06 -1.42; Cu -2.54 1.58 2.03; Cu 2.54 1.58 2.03; Cu -2.54 -2.40 0.99; Cu 2.54 -2.40 0.99; Cu 0.00 3.81 0.98; Cu 0.00 -0.82 4.09; Cu -1.26 -4.07 -0.46; Cu 1.26 -4.07 -0.46; Cu -2.53 2.09 -2.77; Cu 2.54 2.09 -2.77; Cu 0.00 0.03 -4.30; Cu -1.26 -2.04 -3.59; Cu 1.27 -2.04 -3.59; Cu -3.80 -0.52 2.05; Cu 3.80 -0.52 2.05; Cu -3.80 0.04 -2.13; Cu 3.80 0.04 -2.13; Cu 0.00 4.15 -1.42; Cu -1.26 -2.78 3.16; Cu 1.26 -2.78 3.16; Cu -1.26 1.26 4.38; Cu 1.27 1.26 4.38; Cu -1.26 3.42 3.16; Cu 1.26 3.42 3.16; Cu -2.53 -0.82 4.08; Cu 2.53 -0.82 4.08; Cu 0.00 -4.10 -2.77; Cu -2.52 0.03 -4.30; Cu 2.53 0.03 -4.29; Cu 0.00 -4.61 2.01; Cu -1.26 2.09 -4.99; Cu 1.27 2.09 -4.99; Cu -1.26 4.16 -3.59; Cu 1.27 4.16 -3.59; Cu -3.79 1.26 4.39; Cu 3.80 1.26 4.39; Cu 0.00 -2.96 5.35; Cu 0.01 -2.05 -5.77; Cu 0.00 6.18 0.01; Cu 0.00 3.23 5.35; Cu -1.26 -0.91 6.16; Cu 1.27 -0.91 6.16; Cu -1.26 -4.10 -4.99; Cu 1.27 -4.10 -4.99; Cu -1.26 0.02 -6.48; Cu 1.27 0.02 -6.48; Cu -2.53 -2.96 5.34; Cu 2.53 -2.96 5.34; Cu -2.52 -2.05 -5.76; Cu 2.54 -2.05 -5.76; Cu 0.00 5.37 4.09; Cu 0.00 1.15 6.69; Cu 0.01 4.15 -5.76; Cu -2.52 1.15 6.69; Cu 2.53 1.15 6.69; Cu -3.79 -0.91 6.16; Cu 3.79 -0.91 6.16; Cu 0.01 2.08 -7.19; Cu -3.79 0.02 -6.47; Cu 3.80 0.02 -6.47; Cu 0.00 -6.16 -4.29; Cu -2.52 2.08 -7.19; Cu 2.54 2.08 -7.19; Cu -1.26 -3.00 7.53; Cu 1.27 -3.00 7.53; Cu -1.26 3.19 7.53; Cu 1.27 3.19 7.53; Cu 0.01 -4.11 -7.19; Cu -1.26 -2.05 -7.95; Cu 1.27 -2.05 -7.95; Cu 0.01 -0.93 8.29; Cu 0.00 -5.04 6.70; Cu 0.01 0.01 -8.66; Cu -2.52 -0.93 8.29; Cu 2.53 -0.93 8.29; Cu -2.52 0.01 -8.66; Cu 2.54 0.01 -8.66; Cu -1.26 4.14 -7.95; Cu 1.27 4.14 -7.95; Cu -1.26 1.13 8.94; Cu 1.27 1.13 8.94; Cu -1.25 2.07 -9.38; Cu 1.27 2.07 -9.38; Cu -3.79 1.13 8.94; Cu 3.80 1.13 8.94; Cu 0.00 5.26 8.29; Cu -5.05 0.01 -8.66; Cu 0.01 -3.01 9.72; Cu 0.01 3.18 9.72; Cu -1.25 -4.12 -9.39; Cu 1.27 -4.12 -9.39; Cu 0.01 -2.06 -10.14; Cu -2.52 -3.01 9.72; Cu 2.54 -3.01 9.72; Cu -1.26 -0.94 10.45; Cu 1.27 -0.94 10.45; Cu -2.52 -2.06 -10.14; Cu 2.54 -2.06 -10.14; Cu -1.25 0.00 -10.83; Cu 1.28 0.00 -10.83; Cu 0.01 4.13 -10.14; Cu -3.79 -0.94 10.45; Cu 3.80 -0.94 10.45; Cu 0.01 1.12 11.15; Cu -3.78 0.00 -10.84; Cu -2.52 1.12 11.15; Cu 3.80 0.00 -10.84; Cu 2.54 1.12 11.15; Cu 0.01 2.07 -11.57; Cu -2.51 2.07 -11.57; Cu 2.54 2.07 -11.57; Cu 0.01 -5.08 11.15; Cu 0.01 -4.13 -11.57; Cu -1.26 -3.02 11.90; Cu 1.27 -3.02 11.90; Cu -1.25 3.18 11.90; Cu 1.27 3.18 11.90; Cu -1.25 -2.07 -12.35; Cu 1.28 -2.07 -12.35; Cu 0.01 -0.96 12.63; Cu -2.52 -0.96 12.63; Cu 2.54 -0.96 12.63; Cu 0.02 -0.01 -13.00; Cu -1.25 4.12 -12.35; Cu 1.28 4.12 -12.35; Cu -2.51 -0.01 -13.00; Cu 2.54 -0.01 -13.00; Cu -1.25 1.11 13.34; Cu 1.27 1.11 13.34; Cu 0.01 5.24 12.63; Cu -3.78 1.11 13.34; Cu 3.80 1.11 13.34; Cu -5.04 -0.01 -13.00; Cu -1.25 2.06 -13.76; Cu 1.28 2.06 -13.76; Cu 0.01 -3.02 14.10; Cu -1.25 -4.13 -13.76; Cu 1.28 -4.13 -13.76; Cu 0.01 3.17 14.10; Cu -2.52 -3.02 14.10; Cu 2.54 -3.02 14.10; Cu 0.02 -2.10 -14.60; Cu -1.25 -0.96 14.81; Cu 1.28 -0.96 14.81; Cu -2.51 -2.10 -14.60; Cu 2.54 -2.10 -14.60; Cu 0.02 4.09 -14.60; Cu -1.25 -0.04 -15.12; Cu 1.28 -0.04 -15.12; Cu -3.78 -0.96 14.81; Cu 3.80 -0.96 14.81; Cu 0.01 1.10 15.53; Cu -3.78 -0.04 -15.12; Cu 3.81 -0.04 -15.12; Cu -2.52 1.10 15.53; Cu 2.54 1.10 15.53; Cu 0.02 2.01 -15.94; Cu -2.51 2.01 -15.94; Cu 2.55 2.01 -15.94; Cu 0.01 -5.09 15.53; Cu 0.02 -4.18 -15.94; Cu -1.25 -3.03 16.30; Cu 1.28 -3.03 16.30; Cu -1.25 3.16 16.30; Cu 1.28 3.16 16.30; Cu 0.01 -0.97 16.99; Cu -1.25 -2.22 -16.92; Cu 1.28 -2.22 -16.92; Cu 0.02 -0.13 -17.20; Cu -2.51 -0.97 16.99; Cu 2.54 -0.97 16.99; Cu -2.51 -0.13 -17.20; Cu 2.55 -0.13 -17.20; Cu -1.25 3.98 -16.92; Cu 1.28 3.98 -16.92; Cu 0.01 5.22 16.99; Cu -1.25 1.10 17.70; Cu 1.28 1.10 17.70; Cu -3.78 1.10 17.70; Cu 3.81 1.10 17.70; Cu 0.02 6.06 -17.20; Cu -1.25 1.81 -18.13; Cu 1.28 1.81 -18.13; Cu -1.25 -4.38 -18.13; Cu 1.28 -4.38 -18.13; Cu 0.02 -3.04 18.53; Cu 0.02 3.15 18.53; Cu -2.51 -3.04 18.53; Cu 2.54 -3.04 18.53; Cu -1.25 -0.99 19.15; Cu 1.28 -0.99 19.15; Cu -1.25 -0.46 -19.23; Cu 1.28 -0.46 -19.23; Cu 0.02 -2.56 -19.28; Cu -3.78 -0.99 19.15; Cu 3.81 -0.99 19.15; Cu -3.78 -0.46 -19.23; Cu 3.81 -0.46 -19.23; Cu -2.51 -2.56 -19.28; Cu 2.54 -2.56 -19.28; Cu 0.02 3.63 -19.28; Cu 0.02 1.09 19.86; Cu -2.51 1.09 19.86; Cu 2.55 1.09 19.86; Cu 0.02 1.41 -20.29; Cu -2.51 1.41 -20.29; Cu 2.54 1.41 -20.29; Cu 0.02 -5.10 19.86; Cu 0.02 -4.79 -20.29; Cu -1.25 -3.08 20.83; Cu 1.28 -3.08 20.83; Cu -1.25 3.11 20.83; Cu 1.28 3.11 20.83; Cu 0.02 -0.95 -21.27; Cu -2.51 -0.95 -21.27; Cu 2.54 -0.95 -21.27; Cu 0.02 5.24 -21.27"}, "run_times": ["relaxations with the learned potential PET-MAD, which propose the guest's sites, 3 runs (108 to 232 atoms): 150 to 295 s each on 16 vCPUs (AMD EPYC).", "r²SCAN relaxation, 4 runs (108 to 109 atoms): 84 to 166 s each on 8 vCPUs (AMD EPYC).", "r²SCAN single point, with a search for lower electronic states, in the DFT code (108 atoms): 354 s on 16 vCPUs (AMD EPYC).", "r²SCAN single point, with a search for lower electronic states, in the DFT code, 3 runs (108 to 232 atoms): 36 to 165 s each on one H200.", "PBEsol stresses of the perfect crystal, for its lattice, in the DFT code (1 atoms): 4 s on 16 vCPUs (AMD EPYC).", "PBEsol single point, with a search for lower electronic states, in the DFT code, 2 runs (108 atoms): 317 to 319 s each on 8 vCPUs (AMD EPYC).", "RPBE stresses of the perfect crystal, for its lattice, in the DFT code (1 atoms): 5 s on 16 vCPUs (AMD EPYC).", "RPBE single point, with a search for lower electronic states, in the DFT code, 2 runs (108 atoms): 344 to 466 s each on 8 vCPUs (AMD EPYC).", "r²SCAN relaxation, 8 runs (232 atoms): 412 to 1,128 s each on 16 vCPUs (AMD EPYC, Intel Xeon).", "r²SCAN single point, with a search for lower electronic states, in the DFT code, 6 runs (232 atoms): 1,199 to 3,597 s each on 32 vCPUs (AMD EPYC, Intel Xeon).", "PBEsol single point, with a search for lower electronic states, in the DFT code (232 atoms): 674 s on 32 vCPUs (AMD EPYC).", "PBEsol single point, with a search for lower electronic states, in the DFT code (232 atoms): 39 s on one H200.", "RPBE single point, with a search for lower electronic states, in the DFT code (232 atoms): 1,168 s on 32 vCPUs (Intel Xeon).", "RPBE single point, with a search for lower electronic states, in the DFT code, 2 runs (232 atoms): 42 to 58 s each on one H200.", "r²SCAN relaxation (232 atoms): 22 s on one H200.", "r²SCAN relaxation, 4 runs (232 to 233 atoms): 253 to 439 s each on 32 vCPUs (AMD EPYC, Intel Xeon).", "r²SCAN single point, with a search for lower electronic states, in the DFT code (232 atoms): 166 s on one H100.", "PBEsol single point, with a search for lower electronic states, in the DFT code, 2 runs (232 atoms): 60 s each on one H100.", "RPBE single point, with a search for lower electronic states, in the DFT code (232 atoms): 62 s on one H100."]}